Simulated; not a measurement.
{"formula": "BaLaSn2", "space_group": "Cmcm", "property": "Bader charges", "method": {"name": "r²SCAN, with Bader's analysis of the density", "program": "our DFT code", "known_error": "In our tests on over 100 crystals, our DFT code's and VASP's mean charges of an element differed by 0.01 e in the median, and by about 0.3 e at most, in perchlorates, where our DFT code's match a calculation with all the electrons."}, "notes": ["A Bader charge is not an oxidation state: in a salt it's usually smaller, and in an alloy it also counts how the atoms share the space.", "Our own script averages the atoms' charges, and gives any maximum of the density on a bond between two like atoms of a non-metal or metalloid to those atoms.", "Electrons between the atoms, as in an electride, count as an atom's unless the density has a maximum there.", "The values leave out spin–orbit coupling."], "caution": "The crystal's structure or ground state is in some doubt; see the notes after the results.", "structure": {"cell": {"a": 4.938, "b": 15.973, "c": 7.344}, "sites": [["Ba", "4c", 0, 0.2255, 0.25], ["La", "4c", 0, 0.9593, 0.25], ["Sn", "8f", 0, 0.4102, 0.5499]], "relaxed_in": "r²SCAN", "starting_structure": "a guess, made by putting other elements into another crystal's structure, and relaxing or resizing it with learned potentials"}, "values": {"mean_charges_e": {"Ba": 1.11, "La": 1.25, "Sn": -1.18}, "mean_basin_volumes_Å3": {"Ba": 33.9, "La": 29.4, "Sn": 40.8}}, "ground_state": {"method": "r²SCAN", "program": "our DFT code", "energy_above_hull_meV_per_atom": 33, "magnetic_order": "antiferromagnetic"}, "notes_on_the_results": {"notes": ["The remaining notes are on the crystal's structure and ground state.", "Only some starts reach its moments, and DFT often gives such a metal moments that the real one lacks, so this one's may not be real."]}, "run_times": {"this_property": ["Our DFT code, r²SCAN single point with Bader charges, 2 runs (16 atoms, 210 k-points, spin-polarised): 3.1 min each on 16 vCPUs (AMD EPYC)."]}}